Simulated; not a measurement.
{"formula": "Fr4TcO5", "space_group": "I4", "property": "orbital make-up of the electronic states", "method": {"name": "r²SCAN, with Löwdin's projections of the states", "program": "our DFT code", "known_error": "In our tests on 61 crystals, our DFT code and VASP agreed within 0.05 eV on a centre and 1 point on a share nine times in ten, but another choice of orbitals often changes a share by 10 to 60% of itself, and typically moves a centre by 0.1 eV, or by 0.3 for an early metal's d and 0.7 for a metal's p."}, "notes": ["Our DFT code projects the states on free atoms' orbitals, made orthogonal by Löwdin's method, and our own script averages over energy, so counts and shares are approximate.", "A shell's centre is the mean energy of the middle 80% of its filled states, over all its element's atoms, and its marks are the means around their 10% and 90% points. Its count includes its share of the bonds, so a formally empty shell has one too.", "What a shell has below the lowest energy that is counted, as in the 2s bands of N, O and F, is left out, so its count can be short.", "Energies are from the valence-band top, and states are counted down to −12 eV. A shell may have gaps between its marks, so its centre is a mean and needn't be a level. Weight in a distant band can pull a mark far out, and the centre too.", "The shares of the highest filled and the lowest empty state are means over any states that are degenerate with them. Those within 0.3 eV can differ, since a flatter band nearby can outweigh that state.", "The rest of the states lies in shells that aren't named, such as most elements' outer s, or in no orbital, as between the atoms. Most metals' empty p shells aren't projected on, so their neighbours' counts and shares take in part of that weight.", "The values leave out spin–orbit coupling.", "The remaining notes are on the crystal's structure and ground state.", "Nearly all the compounds of Fr from which the hull is built are copies of like elements' compounds, so a missing competing phase is likelier than usual.", "r²SCAN can choose the wrong magnetic order, or give one to a crystal that really has none."], "caution": "The crystal's structure or ground state is in some doubt; see the notes after the results.", "structure": {"cell": {"a": 8.988, "c": 6.173}, "sites": [["Fr", "8c", 0.1105, 0.3013, 0], ["Tc", "2a", 0, 0, 0.4503], ["O", "2a", 0, 0, 0.1665], ["O", "8c", 0.0662, 0.1922, 0.5325]], "relaxed_in": "r²SCAN", "starting_structure": "a guess, made by putting other elements into another crystal's structure, with its cell estimated from like compounds, by learned potentials and a fit to DFT's volumes"}, "values": {"filled_shells": {"Tc 4d": {"electrons_per_atom": 4.4, "centre_eV": -5.73, "lower_mark_eV": -7.0, "upper_mark_eV": -1.7}, "O 2p": {"electrons_per_atom": 5.0, "centre_eV": -3.79, "lower_mark_eV": -6.6, "upper_mark_eV": -2.0}}, "shares_within_0.3_eV_of_the_valence_band_top_percent": {"Tc 4d": 48, "O 2p": 44, "the rest": 8}, "shares_within_0.3_eV_of_the_conduction_band_bottom_percent": {"Tc 4d": 47, "O 2p": 39, "the rest": 14}, "shares_of_the_highest_filled_state_percent": {"Tc 4d": 48, "O 2p": 46, "the rest": 5}, "shares_of_the_lowest_empty_state_percent": {"Tc 4d": 43, "O 2p": 31, "the rest": 25}, "other_spins_edge_below_the_valence_band_top_eV": 1.5, "other_spins_edge_above_the_conduction_band_bottom_eV": 0.26, "top_and_bottom_have_opposite_spins": false}, "ground_state": {"method": "r²SCAN", "program": "our DFT code", "energy_above_hull_meV_per_atom": 0, "magnetic_order": "ferromagnetic", "kind_of_order_is_decided_in_this_method": false}, "notes_on_the_results": {"notes": ["The remaining notes are on the crystal's structure and ground state.", "The magnetic order is undecided, since the lowest states are too close to rank with confidence.", "The gap depends on the order: in r²SCAN and on the same k-points, another state, with opposed spins and no net moment, has a gap that is 0.08 eV wider.", "Without a U, the gap in r²SCAN of a compound with moments on an open d shell can be several times too narrow."]}, "run_times": {"this_property": ["Our DFT code, r²SCAN single point with density of states (10 atoms, 6×6×6 k-mesh, 11×11×11 k-mesh for the density of states, spin-polarised): 66 s on 16 vCPUs (AMD EPYC)."]}}